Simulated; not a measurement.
{"series": "Wet etching by F⁻, with no further water molecules: Si–SiH₃, with H or OH on the centre", "what_changes": "the number of OH groups on the centre", "about": "These values are gathered from the members' own records, and the series may have further members that aren't given here. A pair of members is compared in the methods that have both. The methods disagree on it if two put it in opposite orders, each by more than any stated margin, and it's otherwise too close to tell if one is within that margin. Signs are counted likewise. A percentage is null where the mean size is within the margin. Agreement between methods doesn't show that they're right.", "quantities": [{"quantity": "the free-energy barrier at 25 °C, in kJ/mol, as the largest rise from the separate reactants, their complex or an intermediate", "methods_and_checks": ["Each cluster is a free molecule, whose name gives the bond that breaks after a dash, or as atoms 1 and 2 of its SMILES, and one step's rate isn't a film's etch rate. The functionals' values are def2-TZVPD single points by PySCF 2.15.1, in SMD water unless another continuum is named, on B3LYP-D4's structures, which a learned potential proposed, and with B3LYP-D4's vibrations. Any CCSD(T) is Psi4 1.11's DLPNO, with MP2's correction to the basis limit and ωB97M-V's solvation. The separate reactants are the cluster alone, and the etchant with its waters, each at 1 mol/L but for water, which is pure. Every method's barrier is along the path whose top is the lowest found by ωB97M-V, though it may start from a minimum beside that path, and every method's highest free energy is on that same path, which needn't be the lowest by the other methods. These calculations missed their check against measurements. ωB97M-V's barriers are 13 kJ/mol (17%) off on average for molecules in water, and order 49 of 53 clearly different pairs rightly, but its differences are about as far off as the measured ones are large. Against films' etch rates it's 27 kJ/mol (30%) off for Si, Ge and their compounds, and 44 (54%) too low for metals' oxides. It orders only 24 of 35 clear pairs of films rightly, and wrongly makes nitride faster than silica in dilute HF, and Ge slower than Si in H₂O₂.", "The continuum alone hydrates a small ion too weakly, so with few waters the separate reactants lie too high, by tens of kJ/mol where there are none, and the levels above them are too low. The barrier can still be much higher, with so little water to carry a proton or hydrate the group that leaves."], "members": [{"member": "SiH₃–SiH₃", "note": "Associative. Its record lists a doubt.", "ωB97M-V": 32.9, "PBE0-D3(BJ)": 45.5, "r²SCAN-D4": 42.3, "LC-ωPBE-D3(BJ)": 50.9, "CCSD(T)": 32.7, "ωB97M-V in C-PCM": 35.9}, {"member": "Si(OH)₃–SiH₃", "note": "Associative.", "ωB97M-V": 17.5, "PBE0-D3(BJ)": 27.4, "r²SCAN-D4": 24.4, "LC-ωPBE-D3(BJ)": 23.3, "CCSD(T)": 20.8, "ωB97M-V in C-PCM": 18.1}], "agreement": {"margin": 4.0, "all methods": {"on_each_member's_sign": {"agree": 2, "disagree": 0}, "on_each_pair's_order": {"agree": 1, "disagree": 0}}, "PBE0-D3(BJ) against ωB97M-V": {"on_each_member's_sign": {"agree": 2, "disagree": 0}, "on_each_pair's_order": {"agree": 1, "disagree": 0}, "mean_difference": 11.2, "mean_absolute_difference_as_percent_of_the_mean_size": 44.6, "mean_absolute_difference_in_changes_between_members_as_percent_of_their_mean_size": 17.5}, "r²SCAN-D4 against ωB97M-V": {"on_each_member's_sign": {"agree": 2, "disagree": 0}, "on_each_pair's_order": {"agree": 1, "disagree": 0}, "mean_difference": 8.15, "mean_absolute_difference_as_percent_of_the_mean_size": 32.3, "mean_absolute_difference_in_changes_between_members_as_percent_of_their_mean_size": 16.2}, "LC-ωPBE-D3(BJ) against ωB97M-V": {"on_each_member's_sign": {"agree": 2, "disagree": 0}, "on_each_pair's_order": {"agree": 1, "disagree": 0}, "mean_difference": 11.9, "mean_absolute_difference_as_percent_of_the_mean_size": 47.2, "mean_absolute_difference_in_changes_between_members_as_percent_of_their_mean_size": 79.2}, "CCSD(T) against ωB97M-V": {"on_each_member's_sign": {"agree": 2, "disagree": 0}, "on_each_pair's_order": {"agree": 1, "disagree": 0}, "mean_difference": 1.55, "mean_absolute_difference_as_percent_of_the_mean_size": 6.9, "mean_absolute_difference_in_changes_between_members_as_percent_of_their_mean_size": 22.7}, "ωB97M-V in C-PCM against ωB97M-V": {"on_each_member's_sign": {"agree": 2, "disagree": 0}, "on_each_pair's_order": {"agree": 1, "disagree": 0}, "mean_difference": 1.8, "mean_absolute_difference_as_percent_of_the_mean_size": 7.1, "mean_absolute_difference_in_changes_between_members_as_percent_of_their_mean_size": 15.6}}}, {"quantity": "the path's highest free energy above the separate reactants at 25 °C, in kJ/mol", "methods_and_checks": ["Each cluster is a free molecule, whose name gives the bond that breaks after a dash, or as atoms 1 and 2 of its SMILES, and one step's rate isn't a film's etch rate. The functionals' values are def2-TZVPD single points by PySCF 2.15.1, in SMD water unless another continuum is named, on B3LYP-D4's structures, which a learned potential proposed, and with B3LYP-D4's vibrations. Any CCSD(T) is Psi4 1.11's DLPNO, with MP2's correction to the basis limit and ωB97M-V's solvation. The separate reactants are the cluster alone, and the etchant with its waters, each at 1 mol/L but for water, which is pure. Every method's barrier is along the path whose top is the lowest found by ωB97M-V, though it may start from a minimum beside that path, and every method's highest free energy is on that same path, which needn't be the lowest by the other methods. These calculations missed their check against measurements. ωB97M-V's barriers are 13 kJ/mol (17%) off on average for molecules in water, and order 49 of 53 clearly different pairs rightly, but its differences are about as far off as the measured ones are large. Against films' etch rates it's 27 kJ/mol (30%) off for Si, Ge and their compounds, and 44 (54%) too low for metals' oxides. It orders only 24 of 35 clear pairs of films rightly, and wrongly makes nitride faster than silica in dilute HF, and Ge slower than Si in H₂O₂.", "The continuum alone hydrates a small ion too weakly, so with few waters the separate reactants lie too high, by tens of kJ/mol where there are none, and the levels above them are too low. The barrier can still be much higher, with so little water to carry a proton or hydrate the group that leaves."], "members": [{"member": "SiH₃–SiH₃", "ωB97M-V": 18.6, "PBE0-D3(BJ)": 20.1, "r²SCAN-D4": 16.6, "LC-ωPBE-D3(BJ)": 36.4, "CCSD(T)": 19.3, "ωB97M-V in C-PCM": 19.3}, {"member": "Si(OH)₃–SiH₃", "ωB97M-V": -23.4, "PBE0-D3(BJ)": -19.7, "r²SCAN-D4": -30.1, "LC-ωPBE-D3(BJ)": -15.6, "CCSD(T)": -21.6, "ωB97M-V in C-PCM": -22.1}], "agreement": {"margin": 4.0, "all methods": {"on_each_member's_sign": {"agree": 2, "disagree": 0}, "on_each_pair's_order": {"agree": 1, "disagree": 0}}, "PBE0-D3(BJ) against ωB97M-V": {"on_each_member's_sign": {"agree": 2, "disagree": 0}, "on_each_pair's_order": {"agree": 1, "disagree": 0}, "mean_difference": 2.6, "mean_absolute_difference_as_percent_of_the_mean_size": 12.4, "mean_absolute_difference_in_changes_between_members_as_percent_of_their_mean_size": 5.2}, "r²SCAN-D4 against ωB97M-V": {"on_each_member's_sign": {"agree": 2, "disagree": 0}, "on_each_pair's_order": {"agree": 1, "disagree": 0}, "mean_difference": -4.35, "mean_absolute_difference_as_percent_of_the_mean_size": 20.7, "mean_absolute_difference_in_changes_between_members_as_percent_of_their_mean_size": 11.2}, "LC-ωPBE-D3(BJ) against ωB97M-V": {"on_each_member's_sign": {"agree": 2, "disagree": 0}, "on_each_pair's_order": {"agree": 1, "disagree": 0}, "mean_difference": 12.8, "mean_absolute_difference_as_percent_of_the_mean_size": 61.0, "mean_absolute_difference_in_changes_between_members_as_percent_of_their_mean_size": 23.8}, "CCSD(T) against ωB97M-V": {"on_each_member's_sign": {"agree": 2, "disagree": 0}, "on_each_pair's_order": {"agree": 1, "disagree": 0}, "mean_difference": 1.25, "mean_absolute_difference_as_percent_of_the_mean_size": 6.0, "mean_absolute_difference_in_changes_between_members_as_percent_of_their_mean_size": 2.6}, "ωB97M-V in C-PCM against ωB97M-V": {"on_each_member's_sign": {"agree": 2, "disagree": 0}, "on_each_pair's_order": {"agree": 1, "disagree": 0}, "mean_difference": 1.0, "mean_absolute_difference_as_percent_of_the_mean_size": 4.8, "mean_absolute_difference_in_changes_between_members_as_percent_of_their_mean_size": 1.4}}}]}